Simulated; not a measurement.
{"property": "binding of a point defect to a dislocation", "host": "Ta", "host_structure": "bcc", "dislocation": "1/2⟨111⟩ screw dislocation", "burgers_vector": "1/2⟨111⟩, 2.84 Å long", "line": "⟨111⟩", "defect": "Sc in place of Ta", "series": ["Substitutes for Ta, and its vacancy, at the 1/2⟨111⟩ screw dislocation in Ta, by defect", "Sc in place of Ta at the dislocations of Ta, by dislocation", "Substitutional Sc at the 1/2⟨111⟩ screw dislocation in bcc elements, by host"], "definition": "The defect's energy in the perfect crystal less that at its best place found at the core, each over the same cell without it, so that a positive value means attraction. The defect is defined by the atoms added and removed, and may take any shape.", "cell": "A periodic cell of 405 atoms, 8.5 Å long along the line, has two straight dislocations of opposite sign. Each lies 20 Å from the nearest other, and the cell was strained to cancel its mean normal stresses across the line, which leaves shear stresses of up to 0.2 GPa. One dislocation takes the defect.", "method": "Plane-wave PAW DFT in our DFT code, at 0 K, with no vibrations or spin–orbit coupling. Every run has a cutoff of 330 eV (the middle of its fade, and below the program's default for many elements), with our DFT code's larger frozen core for Ta, and Gaussian smearing of 0.25 eV. PBEsol relaxed the structures, at its own lattice. The values in r²SCAN and RPBE are single points on those, scaled to each one's own volume. Each supercell's energy follows our DFT code's search for lower electronic states, magnetic ones included. The reference is a perfect supercell of 216 atoms with the same length along the line. Forces are under 0.02 eV/Å, with the atoms over 11 Å across the line from the defect held, on a 1×1×2 k-mesh that is shifted by a quarter step. Half-shifted meshes of 2×2×7 and 3×3×7 in the two cells, run from the same moments with no new search, change PBEsol's binding by -0.01 eV, which is added to each method's value. They also decide between places within 0.08 eV.", "search": "At the core the learned potential PET-MAD made 29 relaxations, from unlike sites and from random leaps. DFT relaxed 4 structures: the lowest of those and some sites picked for their strain or bonding. The perfect crystal was searched likewise, with 1 in DFT.", "known_errors": "This kind of calculation narrowly missed its check against measurements. r²SCAN gave 9 of 13 bindings within a factor of 1.5 (median error 18%), while H in Al, N in Fe, O in Ta and Ag in Al were 36 to 70% too weak. Differences between like cases had 13 of 16 signs right, but a median error of 53%, where 50% was allowed. That covers only the hosts Al, Fe, Ni, Cu, Ag, Ta and W. In a test with embedded-atom potentials, this cell bound a vacancy 1% more strongly in W and 7% more strongly in Fe than a cell over twice as wide. In 5 DFT repeats, a line at least half as long again changed the binding by 0.015 eV (3%) on average. In 11 random cases, a search twice as wide and from another seed changed none by over 0.03 eV (3%). On nine bindings in Al, Cu, Mo and W, eight of them in smaller cells, r²SCAN in VASP differed by 0.012 eV (2%) on average, and by at most 0.035 eV (9%). On 27 in Al, Nb and Ta it differed by 0.029 eV (4%) on average, and most for Fe, whose moments differed too: by 0.12 eV (14%) in Ta, and by 0.23 eV in Nb, where our DFT code found no binding. In 58 tests of r²SCAN, PBEsol and RPBE on small cells, these settings gave forces within 0.5% of those at 600 eV with the default cores.", "binding_energy_eV": {"PBEsol": 0.28, "r²SCAN": 0.24, "RPBE": 0.23}, "agreement": "All find attraction. They span 0.05 eV, or 20% of their mean size.", "by_place": {"about": "PBEsol's binding at each unlike place that it relaxed, on the relaxations' mesh, plus the finer meshes' change of the best place's binding. So the other rows can be 0.1 eV off.", "columns": ["x from the core's middle (Å)", "y", "the clean site's volume (% over the crystal's)", "nearest atoms", "binding (eV)"], "rows": [[-0.2, 1.4, 2.5, "12 Ta at 2.82–3.38 Å", 0.28], [2.5, 1.4, 0.6, "12 Ta at 2.84–3.33 Å", 0.19], [-9.6, -10.2, 0.1, "14 Ta at 2.89–3.30 Å", 0.01, "between the dislocations"], [-1.6, -5.6, -0.3, "14 Ta at 2.84–3.43 Å", 0.0]]}, "structures_in_PBEsol": {"about": "Of the main states. Atoms are given in Å from the guest, with z along the line, and at the core y normal to {110}. The crystal's nearest neighbours are 2.84 Å apart. A Löwdin charge depends on its basis, and suits only a comparison of the two places.", "clean_core": {"atoms_unlike_the_crystal's_by_common_neighbour_analysis_in_2.84_ang_of_line": {"other": 3}}, "at_the_core": {"ang_from_the_core's_middle": 1.5, "clean_site's_Voronoi_volume_percent_over_the_crystal's": 2.5, "nearest_atoms": "12 Ta at 2.82–3.38 Å", "ang_off_its_site": 0.02, "host_atoms_that_moved_over_0.3_bonds": 0, "Lowdin_charge_e": 0.27, "moment_added_to_the_cell_muB": 0.0, "atoms": ["Sc 0.00 0.00 0.00", "Ta -2.79 0.01 -0.45", "Ta 2.80 0.01 0.40", "Ta 1.37 -2.38 0.88", "Ta -0.04 0.00 2.89", "Ta 0.03 0.00 -2.89", "Ta -1.36 -2.38 -0.94", "Ta -1.39 2.33 1.15", "Ta 1.39 2.32 -1.17", "Ta 1.36 2.30 1.69", "Ta -1.36 2.30 -1.71", "Ta -1.34 -2.38 1.92", "Ta 1.35 -2.38 -1.97", "Ta -2.77 0.00 2.39", "Ta 2.77 0.00 -2.44", "Ta 2.73 0.01 3.24"]}, "in_the_perfect_crystal": {"nearest_atoms": "14 Ta at 2.89–3.28 Å", "ang_off_its_site": 0.0, "host_atoms_that_moved_over_0.3_bonds": 0, "Lowdin_charge_e": 0.31, "moment_added_to_the_cell_muB": 0.0, "atoms": ["Sc 0.00 0.00 0.00", "Ta 0.00 0.00 -2.89", "Ta 0.00 0.00 2.89", "Ta 1.37 -2.37 -0.97", "Ta -1.37 2.37 0.97", "Ta -2.74 0.00 -0.96", "Ta 2.74 0.00 0.96", "Ta -1.37 -2.37 0.97", "Ta 1.37 2.37 -0.97", "Ta -1.34 -2.32 -1.89", "Ta 1.34 2.32 1.89", "Ta 1.34 -2.32 1.89", "Ta -1.34 2.32 -1.89", "Ta -2.68 0.00 1.89", "Ta 2.68 0.00 -1.89"]}}, "run_times": ["PBEsol relaxation of the host alone in the dipole's cell, with a search for lower electronic states, in our DFT code (405 atoms): 93 s on one H100.", "a search of a defect's sites and shapes, with the learned potential PET-MAD, 2 runs (216 to 405 atoms): 83 to 92 s each on 16 vCPUs (AMD EPYC).", "PBEsol relaxation of the defect in the dipole's cell, with a search for lower electronic states, in our DFT code, 4 runs (405 atoms): 83 to 86 s each on one H100.", "PBEsol single point of the host alone in the dipole's cell, on a finer mesh, in our DFT code (405 atoms): 29 s on one H200.", "PBEsol single point of the defect in the dipole's cell, on a finer mesh, in our DFT code (405 atoms): 29 s on one H100.", "r²SCAN single point of the defect in the dipole's cell, with a search for lower electronic states, in our DFT code (405 atoms): 126 s on one H100.", "r²SCAN single point of the host alone in the dipole's cell, with a search for lower electronic states, in our DFT code (405 atoms): 117 s on one H200.", "RPBE single point of the defect in the dipole's cell, with a search for lower electronic states, in our DFT code (405 atoms): 69 s on one H100.", "RPBE single point of the host alone in the dipole's cell, with a search for lower electronic states, in our DFT code (405 atoms): 63 s on one H200.", "PBEsol relaxation of the host alone in the perfect supercell, with a search for lower electronic states, in our DFT code (216 atoms): 680 s on 16 vCPUs (AMD EPYC).", "PBEsol relaxation of the defect in the perfect supercell, with a search for lower electronic states, in our DFT code (216 atoms): 28 s on one H100.", "PBEsol single point of the host alone in the perfect supercell, on a finer mesh, in our DFT code (216 atoms): 20 s on one H200.", "PBEsol single point of the defect in the perfect supercell, on a finer mesh, in our DFT code (216 atoms): 20 s on one H100.", "r²SCAN single point of the defect in the perfect supercell, with a search for lower electronic states, in our DFT code (216 atoms): 40 s on one H100.", "r²SCAN single point of the host alone in the perfect supercell, with a search for lower electronic states, in our DFT code (216 atoms): 1,587 s on 16 vCPUs (AMD EPYC).", "RPBE single point of the defect in the perfect supercell, with a search for lower electronic states, in our DFT code (216 atoms): 25 s on one H100.", "RPBE single point of the host alone in the perfect supercell, with a search for lower electronic states, in our DFT code (216 atoms): 688 s on 16 vCPUs (AMD EPYC)."]}